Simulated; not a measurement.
{"title": "Diffusion of P through TaC, as an interstitial", "series": ["Light impurities in TaC, between the sites", "P in conducting carbides, between the sites"], "method": "Plane-wave PAW DFT in VASP 6.6.1, in a neutral periodic cell of the ideal crystal, of fixed size, with no spin–orbit coupling. The supercells have no spin, though PBEsol tested the guest's main structures for a moment. The learned potentials PET-OMat-S 1.0 and PET-MAD-S 1.6 proposed structures and shaped the optimiser's steps, and give none of the values. r²SCAN relaxed them with quicker settings: a coarse 2×2×2 k-mesh, a smearing of 0.2 eV, a cutoff of 400 eV, and softer PAW datasets, some with fewer semicore shells. Those also gave the guest's force constants, by central differences with the host held still. Its final energies are single points at 500 eV, with the recommended or harder datasets, on a 5×5×5 mesh in the coarse mesh's density (Harris's energy), extrapolated from a smearing of 0.1 eV to none. For those each structure was given any symmetry that it had within 0.1 Å, and stretched to those datasets' lattice, which was relaxed at 800 eV. r²SCAN+rVV10, PBEsol and RPBE gave single points at those structures on the coarse mesh, stretched to each one's own lattice (for r²SCAN+rVV10 only to first order, by the pressure), and take r²SCAN's correction for the mesh and its force constants. Each relaxed its own gases and elements.", "search": "Between them the potentials found 26 forms and tried 198 paths. r²SCAN's runs on those that could matter numbered 36 for single points, 4 for relaxations and 6 for searches for saddles. Each new saddle that converged was followed down to its ends. Twenty random cases were searched again, harder and from another seed but with the same potentials. They gave no path that was over 0.02 eV (1%) lower. The guest may push out a host atom that stays near, but the crystal has no other defect. In a real film, grain boundaries are often much faster than the lattice.", "definitions": "A migration barrier is the highest saddle of the lowest path found on which the guest can travel without end in those directions, over its lowest form. Directions are on the conventional cell's three axes. The diffusivity is a lone interstitial's, from harmonic transition-state theory for each hop found, summed over the crystal's network of them. It counts only the guest's own vibrations, and leaves out the host's, tunnelling, recrossing, expansion, melting and changes of phase. The theory fails where a barrier is under a few kT, and an error of 0.1 eV is 0.75 decades at 400 °C. The activation energy and D₀ are those of the tangent to ln D against 1/kT. The permeability is the interstitials' steady flux times a film's thickness, with 1 bar of each named gas on one side and no guest on the other. It assumes a dilute solution, surfaces in equilibrium with the gases, and that no compound of the guest forms, so under a reactive gas it's only a coefficient, to be scaled down to the guest's real activity. A relaxation volume is the defect's swelling of the crystal at a fixed shape: the rise in the cell's pressure times its volume, over the bulk modulus for an even scaling of the perfect crystal. A free crystal's can differ much where the crystal is anisotropic or its atoms shift under pressure, and a small one even in sign. The strain energy is roughly what the even swelling would release, and hasn't been taken off.", "known_errors": "We found no sound measurement for this sort of guest and host, so these values are unchecked. In tests, a still finer mesh moved barriers by up to 0.04 eV (3%) in eight cases, harder datasets at 600 eV by up to 0.01 eV (1%) in six, and a self-consistent density by as much in five. The fine mesh's own correction can be 0.2 eV (about 10%), so the path that the coarse one chose may not be quite the lowest. The cell's size wasn't tested. Relaxation volumes come from the coarse mesh, and were up to 12% off for five interstitials, and probably about 20% for copper's vacancy, though one doubtful test gave 50%. A hop that seemed to lie well under the highest had only one single point, which can miss its top.", "doubts": ["Some of these results are doubtful; see the notes after them."], "host": {"name": "TaC", "structure": "rock salt", "space_group": "Fm-3m (225)", "r²SCAN lattice constants, Å": [4.467, 4.467, 4.467], "r²SCAN bulk modulus, under a uniform stretch with no relaxation, GPa": 339, "supercell": "128 sites, about 13 Å or more from their images", "formation energy, eV per atom": {"r²SCAN": -0.72, "r²SCAN+rVV10": -0.72, "PBEsol": -0.67, "RPBE": -0.64}, "r²SCAN mean Bader charges, e": {"Ta": 1.94, "C": -1.94}}, "traps": "In r²SCAN, the C vacancy binds this guest by 5.52 eV. In r²SCAN, the Ta vacancy binds this guest by 5.86 eV. With vacancies in equilibrium, r²SCAN has at most about 10^-36 of the guests as interstitials at 400 °C. So a measured diffusivity would be that much lower, unless the guest moves faster with vacancies, which wasn't calculated. Such traps lower the effective diffusivity, but not the steady permeation by interstitials.", "values": {"migration barrier in all three dimensions, eV": {"static": {"r²SCAN": 2.77, "r²SCAN+rVV10": 2.79, "PBEsol": 2.89, "RPBE": 2.66}, "with zero-point energies": {"r²SCAN": 2.76, "r²SCAN+rVV10": 2.78, "PBEsol": 2.88, "RPBE": 2.65}}, "agreement": "r²SCAN, r²SCAN+rVV10, PBEsol and RPBE put the lowest static barrier from 2.66 to 2.89 eV, a spread of 8% of r²SCAN's value.", "diffusivity": {"log₁₀ D, with D in m²/s": {"100 °C": {"r²SCAN": -44.8, "r²SCAN+rVV10": -45.0, "PBEsol": -46.4, "RPBE": -43.3}, "400 °C": {"r²SCAN": -28.1, "r²SCAN+rVV10": -28.3, "PBEsol": -29.0, "RPBE": -27.3}, "800 °C": {"r²SCAN": -20.5, "r²SCAN+rVV10": -20.5, "PBEsol": -21.0, "RPBE": -19.9}}, "activation energy at 400 °C, eV": {"r²SCAN": 2.76, "r²SCAN+rVV10": 2.78, "PBEsol": 2.87, "RPBE": 2.65}, "log₁₀ D₀ at 400 °C, with D₀ in m²/s": {"r²SCAN": -7.5, "r²SCAN+rVV10": -7.5, "PBEsol": -7.5, "RPBE": -7.4}}, "log₁₀ of the permeability, in atoms m⁻¹ s⁻¹": {"under P₂": {"100 °C": {"r²SCAN": -104.0, "r²SCAN+rVV10": -102.4, "PBEsol": -100.7, "RPBE": -103.1}, "400 °C": {"r²SCAN": -49.8, "r²SCAN+rVV10": -48.9, "PBEsol": -48.0, "RPBE": -49.3}, "800 °C": {"r²SCAN": -24.7, "r²SCAN+rVV10": -24.1, "PBEsol": -23.6, "RPBE": -24.4}}, "under PH₃ and H₂": {"100 °C": {"r²SCAN": -110.4, "r²SCAN+rVV10": -108.8, "PBEsol": -108.4, "RPBE": -107.3}, "400 °C": {"r²SCAN": -50.9, "r²SCAN+rVV10": -50.0, "PBEsol": -49.8, "RPBE": -49.2}, "800 °C": {"r²SCAN": -23.3, "r²SCAN+rVV10": -22.7, "PBEsol": -22.6, "RPBE": -22.2}}}}, "the lowest form, in r²SCAN": {"form": "The guest is on a site of C, 0.21 Å from its centre. An atom of C (1.8 Å from the guest) lies off the sites, or shares one.", "guest's nearest atoms' distances, Å": {"C": [1.82]}, "guest's Bader charge, e": -0.72, "guest's Bader volume, Å³": 13.8, "quanta of the guest's vibrations, meV": [51, 56, 57], "relaxation volume, Å³": 18.5, "strain energy of the fixed cell, eV": 0.25, "atoms around the guest (x y z from it, Å)": "C -1.26 0.41 1.26; Ta -2.39 -0.08 -0.41; Ta 0.41 -0.08 2.39; Ta 0.17 -2.42 -0.17; Ta 0.22 2.43 -0.22; Ta 0.16 -0.04 -2.46; Ta 2.46 -0.04 -0.16; C -2.16 -0.16 2.16; C -2.11 -2.27 -0.15; C 0.15 -2.27 2.11; C 0.23 2.26 2.12; C -2.12 2.26 -0.23; C 2.47 -0.04 2.12; C -2.12 -0.04 -2.47; C 2.40 2.20 -0.14; C 0.14 2.20 -2.40; C 0.14 -2.27 -2.38; C 2.38 -2.27 -0.14; C 2.38 -0.03 -2.38"}, "the highest saddle for travel in all three dimensions, in r²SCAN": {"on a hop in which": "the guest moves 1.23 Å", "form": "The guest lies 1.13 Å from the nearest site, which is one of C.", "guest's nearest atoms' distances, Å": {"C": [1.66, 2.09]}, "guest's Bader charge, e": 0.3, "guest's Bader volume, Å³": 10.2, "quanta of the guest's vibrations across the path, meV": [63, 84], "relaxation volume, Å³": 20.8, "strain energy of the fixed cell, eV": 0.32, "atoms around the guest (x y z from it, Å)": "C 1.17 0.13 -1.17; C -1.47 0.14 1.47; Ta -1.90 0.22 -1.07; Ta 1.07 0.22 1.90; Ta 0.84 -2.15 -0.84; Ta 0.81 2.36 -0.81; C -1.50 -2.07 -0.82; C 0.82 -2.07 1.50; C 0.82 2.38 1.49; C -1.49 2.38 -0.82; Ta -1.48 -2.14 1.48; Ta -1.47 2.40 1.47; Ta 0.84 0.15 -3.20; Ta 3.20 0.15 -0.84; C 3.12 0.15 1.45; C -1.45 0.15 -3.12"}, "path": {"about": "These hops can be repeated without end, with any steps between forms that differ by under 0.35 Å, which are taken to have no barrier and aren't listed. Energies here are r²SCAN's with the quicker settings, which can be 0.1 eV or more off, over form A, which is the lowest. A form with no energy wasn't fully relaxed in DFT, and its shape may be a learned potential's. A is in none of these hops, so the barrier includes their forms' height over it, and reaching them from A may cost more.", "forms": {"A": {"energy, eV": 0.0, "form": "The guest is on a site of C, 0.21 Å from its centre. An atom of C (1.8 Å from the guest) lies off the sites, or shares one.", "guest's nearest atoms' distances, Å": {"C": [1.82]}}, "B": {"energy, eV": null, "form": "The guest is on a site of C, 0.15 Å from its centre. An atom of C (1.8 Å from the guest) lies off the sites, or shares one.", "guest's nearest atoms' distances, Å": {"C": [1.81]}}, "C": {"energy, eV": null, "form": "The guest is on a site of C, 0.04 Å from its centre. An atom of C (1.7 Å from the guest) lies off the sites, or shares one.", "guest's nearest atoms' distances, Å": {"C": [1.71]}}, "D": {"energy, eV": null, "form": "The guest lies 0.74 Å from the nearest site, which is one of C. Site with no atom of its own within 0.7 Å: C (0.7 Å from the guest). An atom of C (1.6 Å from the guest) lies off the sites, or shares one.", "guest's nearest atoms' distances, Å": {"C": [1.64]}}, "E": {"energy, eV": null, "form": "The guest lies 1.01 Å from the nearest site, which is one of C.", "guest's nearest atoms' distances, Å": {"C": [1.66]}}, "F": {"energy, eV": null, "form": "The guest lies 1.93 Å from the nearest site, which is one of Ta.", "guest's nearest atoms' distances, Å": {"C": [1.81, 1.81, 1.82, 1.82], "Ta": [2.34, 2.34, 2.34, 2.34]}}}, "hops": [{"from": "B", "to": "C", "top, eV": null, "note": "No saddle was shown to join these forms. The path is a learned potential's or a straight one, which DFT checked only by single points."}, {"from": "C", "to": "D", "in which": "an atom of C moves 1.12 Å", "top, eV": 2.68}, {"from": "E", "to": "F", "in which": "the guest moves 1.23 Å", "top, eV": 2.72}, {"from": "F", "to": "E", "in which": "the guest moves 1.23 Å", "top, eV": 2.72}, {"from": "D", "to": "C", "in which": "an atom of C moves 1.12 Å", "top, eV": 2.68}, {"from": "C", "to": "B", "top, eV": null, "note": "No saddle was shown to join these forms. The path is a learned potential's or a straight one, which DFT checked only by single points."}]}, "notes_on_the_results": {"doubts": ["The fixed cell holds 0.25 eV of strain with the lowest interstitial, and in a larger one its energy would probably be lower by half of that or more.", "The fixed cell holds 0.32 eV of strain with the highest saddle, and in a larger one its energy would probably be lower by half of that or more."]}, "run_times": ["a perfect crystal, relaxed in r²SCAN in VASP, 4 runs (1 to 2 atoms): 60 to 200 s each on 32 vCPUs (AMD EPYC).", "a perfect crystal, relaxed in PBEsol in VASP, 3 runs (1 to 2 atoms): 45 to 65 s each on 32 vCPUs (AMD EPYC, Intel Xeon).", "a perfect crystal, relaxed in RPBE in VASP, 3 runs (1 to 2 atoms): 35 to 79 s each on 32 vCPUs (AMD EPYC, Intel Xeon).", "a perfect crystal, relaxed in r²SCAN+rVV10 in VASP, 3 runs (1 to 2 atoms): 43 to 73 s each on 32 vCPUs (AMD EPYC).", "a reference gas, relaxed in r²SCAN in VASP, with its vibrations, 3 runs (2 to 4 atoms): 186 to 377 s each on 16 vCPUs (AMD EPYC).", "a reference gas, relaxed in PBEsol in VASP, with its vibrations, 3 runs (2 to 4 atoms): 65 to 195 s each on 16 vCPUs (AMD EPYC, Intel Xeon).", "a reference gas, relaxed in RPBE in VASP, with its vibrations, 3 runs (2 to 4 atoms): 90 to 153 s each on 16 vCPUs (AMD EPYC).", "a reference gas, relaxed in r²SCAN+rVV10 in VASP, with its vibrations, 3 runs (2 to 4 atoms): 446 to 859 s each on 16 vCPUs (AMD EPYC).", "single points in r²SCAN and r²SCAN+rVV10 in VASP, with Bader charges by critic2, and r²SCAN's levels on the fine mesh, 4 runs (128 to 129 atoms): 4,672 to 9,755 s each on 32 vCPUs (AMD EPYC, Intel Xeon).", "a PBEsol single point in VASP, on the coarse mesh, 4 runs (128 to 129 atoms): 715 to 918 s each on 16 vCPUs (AMD EPYC, Intel Xeon).", "a RPBE single point in VASP, on the coarse mesh, 4 runs (128 to 129 atoms): 804 to 1,470 s each on 16 vCPUs (AMD EPYC, Intel Xeon).", "a search for forms and paths with the learned potential PET-OMat-S 1.0, which only proposes structures (129 atoms): 1,112 s on 8 vCPUs (Intel Xeon).", "a search for forms and paths with the learned potential PET-MAD-S 1.6, which only proposes structures (129 atoms): 3,015 s on 8 vCPUs (AMD EPYC).", "the choice of the next runs, with any further paths from the learned potential PET-OMat-S 1.0, 10 runs: 5 to 69 s each on 4 vCPUs (AMD EPYC).", "a r²SCAN single point in VASP, to screen a proposed structure, 36 runs (129 atoms): 516 to 2,480 s each on 16 vCPUs (AMD EPYC, Intel Xeon).", "a r²SCAN relaxation in VASP, with the guest's force constants, 4 runs (129 atoms): 2,230 to 4,080 s each on 32 vCPUs (AMD EPYC, Intel Xeon).", "a r²SCAN search for a saddle in VASP, with the guest's force constants and a descent to its ends, 4 runs (129 atoms): 1,878 to 3,584 s each on 32 vCPUs (AMD EPYC, Intel Xeon).", "a r²SCAN search for a saddle in VASP, from an elastic band, with the guest's force constants and a descent to its ends, 2 runs (129 atoms): 8,043 to 13,939 s each on 32 vCPUs (AMD EPYC).", "PBEsol single points in VASP, with and without spin, 2 runs (129 atoms): 1,496 to 1,933 s each on 16 vCPUs (AMD EPYC)."]}